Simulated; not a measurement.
{"property": "nucleation of a metal on a surface: a small cluster, flat against heaped", "metal": "Mo", "atoms": 6, "substrate": "bare WC(0001), ending in W", "series": ["Mo clusters on bare WC(0001), ending in W, by the number of atoms", "Clusters of 6 atoms on bare WC(0001), ending in W, by the metal", "Clusters of 6 Mo atoms, by the substrate"], "slab": "The slab was cut from the bulk crystal, with 7 atomic layers, and W outermost on both sides. The lowest 3 are held at the bulk's places. Its cell has 84 atoms.", "method": "Plane-wave PAW DFT, with a dipole correction, a 3×3 k-mesh and 0.15 eV of Gaussian smearing, from which the energies are extrapolated to none. r²SCAN+rVV10 (cutoff 450 eV) chose the structures. RPBE (420 eV) and PBEsol (420 eV) relaxed those again wherever they give a value, with no wider search. All are on r²SCAN+rVV10's lattice. In the DFT code each final energy had a search for lower electronic states with collinear spins, which doesn't try every magnetic order. There is no spin–orbit, zero-point or thermal term, and no vibrations were calculated. The free atom is in each method's lowest state, which needn't be the real atom's.", "search": "The learned potentials PET-MAD-S v1.6.0 and PET-OMat-S v1.0.0 (with D3) and a third one relaxed 490 random, grown and altered starts, and any that split or came within 4.3 Å of its periodic image was dropped. r²SCAN+rVV10 at 450 eV on a 2×2 k-mesh shifted off Γ began to relax 22 of their low structures, and went on with 7, of which 3 had the full settings. A potential also chose some of the relaxations' steps, but every structure here ends on DFT's own forces (at most 0.06 eV/Å, or 0.08 in the other relaxed methods).", "definitions": "A cluster is heaped if an atom sits on top of others, or stands over 1.2 Å above one and clearly further from the slab, so an upright one counts. Any other is called flat, and can be tilted, puckered or even three-dimensional. Either may be a saddle. One under which a bond of the slab has parted counts apart, as reacted. Reactions, alloying and defects weren't searched for. But for their difference, the energies are of the lower of flat and heaped, and a positive binding is a gain.", "known_errors": "This method missed our own marks against measurements. In r²SCAN+rVV10, dimers' binding on metals had a median error of 47% (0.09 eV; always guessing the measured median gives 34%), too strong in 6 of 14, with the right sign in 10 of 11 changes over 0.1 eV. Lone atoms' binding, nearly all on metals, had a median error of 26% (0.53 eV; always guessing the measured median gives 15%), too strong in 21 of 26, with the right sign in 48 of 62 changes over 0.1 eV. Whether the flat cluster of six is the lower gave the observed wetting in 50 of 59 pairs, and wrongly said 'wets' in 9 and 'does not wet' in 0, while guessing that metals alone are wetted gets 50. No nitride, silica or passivated face was among these. A search of twice the effort from another seed, on 25 random pairs of this sort, ended over 0.1 eV lower for 8 of 129 structures and as much higher for 1 (by at most 1.2 eV, or 11% of that one's binding against free atoms). It found 6 forms that the first hadn't, and missed 3. With a denser mesh (and a metal one layer thicker) or a wider sheet, the binding per atom of 12 clusters of four against free atoms moved by at most 0.09 eV (2%). Heaped less flat moved by at most 0.11 eV (10% of its mean size), but for one case whose new search missed the lowest heap, by 2.0 eV.", "doubts": ["Some of these results are doubtful; see the notes after them."], "energies_eV": {"heaped less flat, for the whole cluster (positive if flat is lower)": {"r²SCAN+rVV10": 0.75, "RPBE": 0.68, "PBEsol": 0.69}, "binding per atom, against lone adatoms": {"r²SCAN+rVV10": 0.49, "RPBE": 0.45, "PBEsol": 0.58}, "binding of the last atom, against a lone adatom": {"r²SCAN+rVV10": 0.75, "RPBE": 0.64, "PBEsol": 0.8}, "energy per atom over the bulk metal": {"r²SCAN+rVV10": 0.92, "RPBE": 0.83, "PBEsol": 0.93}, "binding per atom, against free atoms": {"r²SCAN+rVV10": 5.06, "RPBE": 4.82, "PBEsol": 6.19}, "binding against two clusters, of 4 and 2 atoms": {"r²SCAN+rVV10": 0.84, "RPBE": 0.69, "PBEsol": 0.97}, "binding against two clusters, of 3 and 3 atoms": {"r²SCAN+rVV10": 1.32, "RPBE": 1.17, "PBEsol": 1.36}}, "agreement_on_the_sign": {"heaped less flat, for the whole cluster (positive if flat is lower)": "all 3 methods agree", "binding per atom, against lone adatoms": "all 3 methods agree"}, "structures_in_r²SCAN+rVV10": {"surface_cell_ang": [[10.07, 0.0], [-5.04, 8.72]], "flat": {"shape": "planar", "raised_atoms": 0, "distances_between_neighbours_ang": [2.34, 2.37, 2.4, 2.57, 2.75, 2.8, 2.96, 3.09, 3.34], "each_atom's_nearest_in_the_slab_ang": ["W 2.54, W 2.71, W 2.92", "W 2.63, W 2.64", "W 2.49, W 2.68", "W 2.58, W 2.59", "W 2.60, W 2.61, W 2.90", "W 2.58, W 2.59"], "heights_over_the_clean_slab's_highest_atom_but_H_ang": [2.16, 2.17, 2.12, 2.12, 2.15, 2.11], "largest_move_of_a_slab_atom_but_H_ang": 0.11, "bader_charge_e": -0.62, "atoms'_Hirshfeld_moments_muB": [0.0, 0.0, 0.0, 0.0, 0.0, 0.0], "moment_of_the_cell_muB": 0.0, "work_function_eV": 3.45, "binding_within_the_cluster_lifted_off_and_frozen_eV": 11.42, "binding_of_that_frozen_cluster_to_the_slab_eV": 18.95, "distance_to_its_periodic_image_ang": 4.8, "atoms_from_its_middle_ang": ["Mo 2.63 -1.50 0.02", "Mo 0.12 0.69 0.03", "Mo 2.68 0.87 -0.02", "Mo -0.32 -1.67 -0.02", "Mo -2.32 1.95 0.01", "Mo -2.79 -0.34 -0.03"], "nearest_slab_atoms_ang": ["W 3.79 0.12 -2.12", "W 1.20 -1.22 -2.06", "W -3.84 -1.36 -2.15", "W -1.35 -2.78 -2.11", "W -1.35 0.23 -2.11", "W -1.29 3.07 -2.10", "W -3.84 1.61 -2.09", "W 1.25 1.68 -2.13", "W 3.73 -2.73 -2.12", "W 3.75 3.07 -2.14"]}, "heaped": {"shape": "three-dimensional", "raised_atoms": 1, "distances_between_neighbours_ang": [2.26, 2.46, 2.49, 2.54, 2.57, 2.8, 2.81, 2.86, 3.03, 3.21], "each_atom's_nearest_in_the_slab_ang": ["W 2.51, W 2.77, W 2.78", "W 2.63, W 2.66, W 2.83", "W 2.55, W 2.62", "W 2.97", "W 2.50, W 2.52", "W 2.52, W 2.54"], "heights_over_the_clean_slab's_highest_atom_but_H_ang": [2.09, 2.16, 2.12, 3.11, 2.02, 2.03], "largest_move_of_a_slab_atom_but_H_ang": 0.16, "bader_charge_e": -0.34, "atoms'_Hirshfeld_moments_muB": [0.0, 0.0, 0.0, 0.0, 0.0, 0.0], "moment_of_the_cell_muB": 0.0, "work_function_eV": 3.47, "binding_within_the_cluster_lifted_off_and_frozen_eV": 11.43, "binding_of_that_frozen_cluster_to_the_slab_eV": 18.19, "distance_to_its_periodic_image_ang": 5.2, "atoms_from_its_middle_ang": ["Mo -1.81 -1.50 -0.16", "Mo -1.59 1.70 -0.09", "Mo 1.96 0.09 -0.14", "Mo -0.28 -0.19 0.85", "Mo 0.87 -2.50 -0.23", "Mo 0.85 2.40 -0.22"], "nearest_slab_atoms_ang": ["W -0.60 -2.92 -2.21", "W -3.15 -1.46 -2.29", "W 2.00 -1.47 -2.24", "W -0.60 2.96 -2.22", "W 2.04 1.48 -2.27", "W -3.11 1.42 -2.22", "W -0.52 0.01 -2.10", "W 1.93 -4.37 -2.20", "W 1.93 4.38 -2.22", "W 4.48 0.01 -2.25"]}}, "lone_adatom": {"binding_against_the_free_atom_eV": {"r²SCAN+rVV10": 4.57, "RPBE": 4.38, "PBEsol": 5.61}, "in_r²SCAN+rVV10": {"each_atom's_nearest_in_the_slab_ang": ["W 2.52, W 2.52, W 2.52"], "heights_over_the_clean_slab's_highest_atom_but_H_ang": [1.89], "largest_move_of_a_slab_atom_but_H_ang": 0.03, "bader_charge_e": -0.06, "atoms'_Hirshfeld_moments_muB": [0.0], "moment_of_the_cell_muB": 0.0, "work_function_eV": 4.2}}, "free_atom's_unpaired_electrons": {"r²SCAN+rVV10": 6.0, "RPBE": 6.0, "PBEsol": 6.0}, "bulk_metal_cohesive_energy_eV": {"r²SCAN+rVV10": 5.99, "RPBE": 5.65, "PBEsol": 7.12}, "clean_slab_in_r²SCAN+rVV10": {"work_function_eV": 5.18}, "other_runs": "Those of the lone adatom, the clean slab and the other references are in this pair's record of two atoms, and each smaller cluster's in its own.", "notes_on_the_results": {"doubts": ["With 6 Mo a learned potential gave a lower structure that came too near its periodic image, such as an endless chain, so a larger cell may hold a lower and longer shape."]}, "run_times": ["relaxations with a learned potential, and not DFT, 5 runs (90 atoms): 1 to 29 s each on one shared H100.", "search for a cluster's structures on the learned potential PET-MAD-S v1.6.0 (90 atoms): 565 s on 8 vCPUs (AMD EPYC).", "search for a cluster's structures on the learned potential PET-OMat-S v1.0.0 (90 atoms): 606 s on 8 vCPUs (AMD EPYC).", "r²SCAN+rVV10 points of a first look at a cluster, in the DFT code, 12 runs (90 atoms): 182 to 810 s each on 8 vCPUs (AMD EPYC, Intel Xeon).", "r²SCAN+rVV10 points of a first look at a cluster (first steps chosen on PET-MAD-S v1.6.0, corrected to them), in the DFT code, 4 runs (90 atoms): 275 to 421 s each on 8 vCPUs (AMD EPYC, Intel Xeon).", "r²SCAN+rVV10 points of a first look at a cluster (first steps chosen on PET-OMat-S v1.0.0, corrected to them), in the DFT code, 6 runs (90 atoms): 224 to 984 s each on 8 vCPUs (AMD EPYC, Intel Xeon).", "r²SCAN+rVV10 points that relax a cluster, in the DFT code, 4 runs (90 atoms): 377 to 738 s each on 8 vCPUs (Intel Xeon).", "r²SCAN+rVV10 points that relax a cluster (first steps chosen on PET-OMat-S v1.0.0, corrected to them), in the DFT code, 3 runs (90 atoms): 526 to 1,030 s each on 8 vCPUs (AMD EPYC, Intel Xeon).", "r²SCAN+rVV10 points that relax a cluster, with the search for lower states, in the DFT code, 3 runs (90 atoms): 731 to 1,680 s each on 16 vCPUs (AMD EPYC).", "RPBE points that relax a cluster, with the search for lower states, in the DFT code, 2 runs (90 atoms): 232 to 293 s each on 16 vCPUs (AMD EPYC).", "PBEsol points that relax a cluster, with the search for lower states, in the DFT code, 2 runs (90 atoms): 375 to 565 s each on 16 vCPUs (AMD EPYC).", "r²SCAN+rVV10 single points of a cluster lifted off its slab, with the search for lower states, in the DFT code, 2 runs (6 atoms): 218 to 438 s each on 8 vCPUs (AMD EPYC, Intel Xeon)."]}